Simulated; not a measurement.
{"formula": "Sr2MnN3", "space_group": "P-1", "property": "orbital make-up of the electronic states", "method": {"name": "r²SCAN, with Löwdin's projections of the states", "program": "our DFT code", "known_error": "In our tests on 61 crystals, our DFT code and VASP agreed within 0.05 eV on a centre and 1 point on a share nine times in ten, but another choice of orbitals often changes a share by 10 to 60% of itself, and typically moves a centre by 0.1 eV, or by 0.3 for an early metal's d and 0.7 for a metal's p."}, "notes": ["Our DFT code projects the states on free atoms' orbitals, made orthogonal by Löwdin's method, and our own script averages over energy, so counts and shares are approximate.", "A shell's centre is the mean energy of the middle 80% of its filled states, over all its element's atoms, and its marks are the means around their 10% and 90% points. Its count includes its share of the bonds, so a formally empty shell has one too.", "What a shell has below the lowest energy that is counted, as in the 2s bands of N, O and F, is left out, so its count can be short.", "Energies are from the valence-band top, and states are counted down to −12 eV. A shell may have gaps between its marks, so its centre is a mean and needn't be a level. Weight in a distant band can pull a mark far out, and the centre too.", "The shares of the highest filled and the lowest empty state are means over any states that are degenerate with them. Those within 0.3 eV can differ, since a flatter band nearby can outweigh that state.", "The rest of the states lies in shells that aren't named, such as most elements' outer s, or in no orbital, as between the atoms. Most metals' empty p shells aren't projected on, so their neighbours' counts and shares take in part of that weight.", "The empty d shell of Sr is projected on for the shares, and not for the counts.", "The d shell of Sr is wide enough to take in part of the neighbours' states, so its weight in the filled states can be too high.", "The remaining notes are on the crystal's structure and ground state.", "r²SCAN can choose the wrong magnetic order, or give one to a crystal that really has none."], "caution": "The crystal's structure or ground state is in some doubt; see the notes after the results.", "structure": {"cell": {"a": 5.662, "b": 5.952, "c": 6.641, "alpha": 73.13, "beta": 68.42, "gamma": 64.2}, "sites": [["Sr", "2i", 0.0807, 0.1885, 0.1619], ["Sr", "2i", 0.3418, 0.5566, 0.301], ["Mn", "2i", 0.3632, 0.0587, 0.6805], ["N", "2i", 0.1488, 0.3604, 0.7368], ["N", "2i", 0.3054, 0.9285, 0.4904], ["N", "2i", 0.3846, 0.8373, 0.9109]], "relaxed_in": "r²SCAN", "starting_structure": "a guess, made by putting other elements into another crystal's structure, and relaxing or resizing it with learned potentials"}, "values": {"filled_shells": {"Mn 3d": {"electrons_per_atom": 5.1, "centre_eV": -4.0, "lower_mark_eV": -5.5, "upper_mark_eV": -0.8}, "N 2p": {"electrons_per_atom": 4.4, "centre_eV": -3.36, "lower_mark_eV": -5.1, "upper_mark_eV": -1.4}}, "shares_within_0.3_eV_of_the_valence_band_top_percent": {"N 2p": 46, "Mn 3d": 40, "Sr 4d": 11, "the rest": 3}, "shares_within_0.3_eV_of_the_conduction_band_bottom_percent": {"Mn 3d": 49, "N 2p": 25, "Sr 4d": 20, "the rest": 6}, "shares_of_the_highest_filled_state_percent": {"N 2p": 53, "Mn 3d": 38, "Sr 4d": 7, "the rest": 2}, "shares_of_the_lowest_empty_state_percent": {"Mn 3d": 39, "Sr 4d": 29, "N 2p": 25, "the rest": 7}}, "ground_state": {"method": "r²SCAN", "program": "our DFT code", "energy_above_hull_meV_per_atom": 0, "magnetic_order": "antiferromagnetic"}, "notes_on_the_results": {"notes": ["The remaining notes are on the crystal's structure and ground state.", "Without a U, the gap in r²SCAN of a compound with moments on an open d shell can be several times too narrow."]}, "run_times": {"this_property": ["Our DFT code, r²SCAN single point with density of states, 2 runs (12 atoms, 180 k-points, 1,188-point k-mesh for the density of states, spin-polarised): 2.9 to 3.1 min each on 16 vCPUs (AMD EPYC).", "Of these, the runs added for the analysis of the shells (methods run: r²SCAN) used 50 vCPU-minutes.", "Of these, the runs added for the analysis of the band edges (methods run: r²SCAN) used 46 vCPU-minutes.", "A calculation may also rest on runs that weren't added for it."]}}